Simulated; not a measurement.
{"formula": "BaNiSi", "space_group": "Cmce", "property": "orbital make-up of the electronic states", "method": {"name": "r²SCAN, with Löwdin's projections of the states", "program": "our DFT code", "known_error": "In our tests on 61 crystals, our DFT code and VASP agreed within 0.05 eV on a centre and 1 point on a share nine times in ten, but another choice of orbitals often changes a share by 10 to 60% of itself, and typically moves a centre by 0.1 eV, or by 0.3 for an early metal's d and 0.7 for a metal's p."}, "notes": ["Our DFT code projects the states on free atoms' orbitals, made orthogonal by Löwdin's method, and our own script averages over energy, so counts and shares are approximate.", "A shell's centre is the mean energy of the middle 80% of its filled states, over all its element's atoms, and its marks are the means around their 10% and 90% points. Its count includes its share of the bonds, so a formally empty shell has one too.", "Energies are from the Fermi level, and states are counted down to −12 eV, or −17 for Ba 5p and Si 3p. A shell may have gaps between its marks, so its centre is a mean and needn't be a level. Weight in a distant band can pull a mark far out, and the centre too.", "Densities of states are of both spins, and are converged to about 5%, except beside narrow peaks and in dips. Those at the Fermi level are averaged over about 0.1 eV, so beside a steep edge they take in its tail.", "The rest of the states lies in shells that aren't named, such as most elements' outer s, or in no orbital, as between the atoms. Most metals' empty p shells aren't projected on, so their neighbours' counts and shares take in part of that weight.", "The empty d shell of Ba is projected on for the shares, and not for the counts.", "The d shell of Ba is wide enough to take in part of the neighbours' states, so its weight at the Fermi level can be too high.", "These states are calculated without spin–orbit coupling, which would split Ba 5p."], "structure": {"cell": {"a": 10.244, "b": 7.551, "c": 7.543}, "sites": [["Ba", "8d", 0.1899, 0, 0], ["Ni", "8f", 0, 0.1196, 0.3802], ["Si", "8f", 0, 0.1731, 0.6733]], "relaxed_in": "r²SCAN", "starting_structure": "a guess, made by putting other elements into another crystal's structure, and relaxing or resizing it with learned potentials"}, "values": {"filled_shells": {"Ba 5p": {"electrons_per_atom": 6.0, "centre_eV": -13.76, "lower_mark_eV": -14.1, "upper_mark_eV": -13.3}, "Ni 3d": {"electrons_per_atom": 8.9, "centre_eV": -2.05, "lower_mark_eV": -3.3, "upper_mark_eV": -1.2}, "Si 3p": {"electrons_per_atom": 3.6, "centre_eV": -2.36, "lower_mark_eV": -4.6, "upper_mark_eV": -0.5}}, "states_at_the_fermi_level_per_eV_per_atom": 0.78, "mean_states_per_eV_per_atom_in_ranges_from_the_fermi_level": {"−1.5 to 0 eV": 0.63, "−0.3 to 0 eV": 0.71, "0 to 0.3 eV": 0.71, "0 to 1.5 eV": 0.49}, "shares_at_the_fermi_level_percent": {"Ba 5d": 32, "Ni 3d": 30, "Si 3p": 29, "the rest": 9}, "states_at_the_fermi_level_per_eV_per_atom_of_its_element": {"Ba 5d": 0.74, "Ni 3d": 0.71, "Si 3p": 0.68}}, "ground_state": {"method": "r²SCAN", "program": "our DFT code", "energy_above_hull_meV_per_atom": 7, "magnetic_order": "none"}, "notes_on_the_results": {"notes": ["Within 1.5 eV of the Fermi level the density of states, per eV and atom and averaged over about 0.1 eV, is highest (1.69) at the lower end of that range. Within 1.5 eV of the Fermi level it is lowest (0.13) at +0.65 eV.", "The remaining notes are on the crystal's structure and ground state.", "The crystal lies 7 meV per atom above another structure of this formula, one from our own calculations in space group C2/m."]}, "run_times": {"this_property": ["Our DFT code, r²SCAN single point with density of states, 2 runs (12 atoms, 180 k-points, 1,089-point k-mesh for the density of states): 31 to 34 s each on 16 vCPUs (AMD EPYC).", "Of these, the runs added for the analysis of the shells (methods run: r²SCAN) used 9.1 vCPU-minutes.", "Of these, the runs added for the analysis of the Fermi level (methods run: r²SCAN) used 8.3 vCPU-minutes.", "A calculation may also rest on runs that weren't added for it."]}}